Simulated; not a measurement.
{"property": "binding of a point defect to a dislocation", "host": "Al", "host_structure": "fcc", "dislocation": "1/2⟨110⟩ edge dislocation", "burgers_vector": "1/2⟨110⟩, 2.84 Å long", "line": "⟨112⟩", "glide_plane": "{111}", "defect": "interstitial He", "series": ["Interstitials at the 1/2⟨110⟩ edge dislocation in Al, by defect", "Interstitial He at the dislocations of Al, by dislocation", "Interstitial He at the 1/2⟨110⟩ edge dislocation in fcc elements, by host"], "definition": "The defect's energy in the perfect crystal less that at its best place found at the core, each over the same cell without it, so that a positive value means attraction. The defect is defined by the atoms added and removed, and may take any shape.", "cell": "A periodic cell of 744 atoms, 9.8 Å long along the line, has two straight dislocations of opposite sign. Each lies 25 Å from the nearest other, and the cell was strained to cancel its mean normal stresses across the line, which leaves shear stresses of up to 0.4 GPa. Like dislocations repeat every 44 Å on a glide plane, which makes a split or spread core narrower than a lone one. One dislocation takes the defect.", "method": "Plane-wave PAW DFT in our DFT code, at 0 K, with no vibrations or spin–orbit coupling. Every run has a cutoff of 330 eV (the middle of its fade, and below the program's default for many elements) and Gaussian smearing of 0.25 eV. PBEsol relaxed the structures, at its own lattice. The values in r²SCAN and RPBE are single points on those, scaled to each one's own volume. Each supercell's energy follows our DFT code's search for lower electronic states, magnetic ones included. The reference is a perfect supercell of 288 atoms with the same length along the line. Forces are under 0.02 eV/Å, with the atoms over 11 Å across the line from the defect held, on a 1×1×2 k-mesh that is shifted by a quarter step. Half-shifted meshes of 2×2×7 and 3×3×7 in the two cells, run from the same moments with no new search, change PBEsol's binding by -0.04 eV, which is added to each method's value. They also decide between places within 0.08 eV.", "search": "At the core the learned potential PET-MAD made 72 relaxations, from unlike hollows and other places and from random leaps. DFT relaxed 4 structures: the lowest of those. The perfect crystal was searched likewise, with 4 in DFT.", "known_errors": "This kind of calculation narrowly missed its check against measurements. r²SCAN gave 9 of 13 bindings within a factor of 1.5 (median error 18%), while H in Al, N in Fe, O in Ta and Ag in Al were 36 to 70% too weak. Differences between like cases had 13 of 16 signs right, but a median error of 53%, where 50% was allowed. That covers only the hosts Al, Fe, Ni, Cu, Ag, Ta and W. In a test with embedded-atom potentials, this cell bound a vacancy 16% more strongly in Al and 26% more strongly in Cu than a cell over twice as wide. In 5 DFT repeats, a line at least half as long again changed the binding by 0.015 eV (3%) on average. In 11 random cases, a search twice as wide and from another seed changed none by over 0.03 eV (3%). On nine bindings in Al, Cu, Mo and W, eight of them in smaller cells, r²SCAN in VASP differed by 0.012 eV (2%) on average, and by at most 0.035 eV (9%). On 27 in Al, Nb and Ta it differed by 0.029 eV (4%) on average, and most for Fe, whose moments differed too: by 0.12 eV (14%) in Ta, and by 0.23 eV in Nb, where our DFT code found no binding. In 58 tests of r²SCAN, PBEsol and RPBE on small cells, these settings gave forces within 0.5% of those at 600 eV with the default cores.", "binding_energy_eV": {"PBEsol": 1.05, "r²SCAN": 1.34, "RPBE": 1.17}, "agreement": "All find attraction. They span 0.29 eV, or 24% of their mean size.", "second_code": {"about": "r²SCAN single points on the same structures and k-points, in VASP at 520 eV with its own PAW files and from the same starting moments, without the finer meshes' correction.", "binding_eV": {"VASP": 1.39, "our DFT code": 1.38}}, "by_place": {"about": "PBEsol's binding at each unlike place that it relaxed, on the relaxations' mesh, plus the finer meshes' change of the best place's binding. So the other rows can be 0.1 eV off.", "columns": ["x from the core's middle (Å)", "y", "the clean site's volume (% over the crystal's)", "nearest atoms", "binding (eV)"], "rows": [[-1.8, 1.4, 5.7, "3 Al at 2.07–2.55 Å", 1.05], [-0.5, 1.2, 5.7, "5 Al at 2.19–2.70 Å", 1.05]]}, "structures_in_PBEsol": {"about": "Of the main states. Atoms are given in Å from the guest, with z along the line, and at the core y normal to {111}. The crystal's nearest neighbours are 2.84 Å apart. An interstitial's clean site is the six nearest atoms of the clean cell. A Löwdin charge depends on its basis, and suits only a comparison of the two places.", "clean_core": {"atoms_unlike_the_crystal's_by_common_neighbour_analysis_in_4.92_ang_of_line": {"hcp": 7, "other": 8}}, "at_the_core": {"ang_from_the_core's_middle": 2.3, "side": "away from the extra half-plane (stretched)", "clean_site's_Voronoi_volume_percent_over_the_crystal's": 5.7, "nearest_atoms": "3 Al at 2.07–2.55 Å", "host_atoms_that_moved_over_0.3_bonds": 1, "Lowdin_charge_e": 0.12, "moment_added_to_the_cell_muB": 0.0, "atoms": ["He 0.00 0.00 0.00", "Al -1.42 -0.09 -1.51", "Al 1.39 -0.06 1.88", "Al 1.17 2.26 -0.20", "Al 1.11 -2.43 0.35", "Al -2.45 0.01 1.34", "Al 2.75 -0.02 -0.77", "Al -1.59 -2.38 0.34", "Al -0.51 2.11 2.15", "Al -2.11 2.27 -0.29", "Al -0.24 -2.43 -2.11", "Al 1.00 -0.03 -3.15", "Al -0.56 2.22 -2.71", "Al -0.25 -2.35 2.75", "Al 2.41 -2.38 -2.12", "Al -0.58 0.00 4.04", "Al 2.69 2.27 2.30", "Al -4.07 0.09 -1.19"]}, "in_the_perfect_crystal": {"nearest_atoms": "6 Al at 2.22–2.23 Å", "host_atoms_that_moved_over_0.3_bonds": 0, "Lowdin_charge_e": 0.14, "moment_added_to_the_cell_muB": 0.0, "atoms": ["He 0.00 0.00 0.00", "Al 0.00 1.28 1.81", "Al -0.01 -1.29 -1.81", "Al 1.57 1.29 -0.90", "Al -1.58 -1.29 0.90", "Al 1.58 -1.29 0.90", "Al -1.58 1.28 -0.91", "Al 0.00 -1.15 3.23", "Al 0.00 1.15 -3.24", "Al 2.81 1.15 1.62", "Al 2.81 -1.15 -1.63", "Al -2.81 -1.15 -1.63", "Al 0.00 3.45 0.00", "Al -2.82 1.15 1.62", "Al 0.00 -3.45 0.00"]}}, "run_times": ["PBEsol relaxation of the host alone in the dipole's cell, with a search for lower electronic states, in our DFT code (744 atoms): 41 s on one H100.", "a search of a defect's sites and shapes, with the learned potential PET-MAD, 2 runs (288 to 744 atoms): 620 to 1,134 s each on 16 vCPUs (AMD EPYC).", "PBEsol relaxation of the defect in the dipole's cell, with a search for lower electronic states, in our DFT code, 4 runs (745 atoms): 44 to 53 s each on one H100.", "PBEsol relaxation of the host after the guest has left, in the dipole's cell, with a search for lower electronic states, in our DFT code, 2 runs (744 atoms): 48 to 57 s each on one H100.", "PBEsol single point of the host alone in the dipole's cell, on a finer mesh, in our DFT code (744 atoms): 31 s on one H100.", "PBEsol single point of the defect in the dipole's cell, on a finer mesh, in our DFT code, 2 runs (745 atoms): 33 to 35 s each on one H100.", "r²SCAN single point of the defect in the dipole's cell, with a search for lower electronic states, in our DFT code (745 atoms): 46 s on one H100.", "r²SCAN single point of the host alone in the dipole's cell, with a search for lower electronic states, in our DFT code (744 atoms): 47 s on one H100.", "RPBE single point of the defect in the dipole's cell, with a search for lower electronic states, in our DFT code (745 atoms): 36 s on one H100.", "RPBE single point of the host alone in the dipole's cell, with a search for lower electronic states, in our DFT code (744 atoms): 30 s on one H200.", "PBEsol relaxation of the host alone in the perfect supercell, with a search for lower electronic states, in our DFT code (288 atoms): 209 s on 8 vCPUs (AMD EPYC).", "PBEsol relaxation of the defect in the perfect supercell, with a search for lower electronic states, in our DFT code, 4 runs (289 atoms): 12 to 15 s each on one H100.", "PBEsol single point of the host alone in the perfect supercell, on a finer mesh, in our DFT code (288 atoms): 161 s on 32 vCPUs (AMD EPYC).", "PBEsol single point of the defect in the perfect supercell, on a finer mesh, in our DFT code (289 atoms): 17 s on one H100.", "r²SCAN single point of the defect in the perfect supercell, with a search for lower electronic states, in our DFT code (289 atoms): 15 s on one H100.", "r²SCAN single point of the host alone in the perfect supercell, with a search for lower electronic states, in our DFT code (288 atoms): 309 s on 8 vCPUs (AMD EPYC).", "RPBE single point of the defect in the perfect supercell, with a search for lower electronic states, in our DFT code (289 atoms): 10 s on one H100.", "RPBE single point of the host alone in the perfect supercell, with a search for lower electronic states, in our DFT code (288 atoms): 231 s on 8 vCPUs (AMD EPYC)."]}